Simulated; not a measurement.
{"reaction": "WBr5 + AlI3 → WBr4I + AlBrI2", "what": "Exchange of ligands in the gas: Br on W changes places with I on the Al of AlI3.", "about": "One reaction of two uncharged molecules in the gas. The first is a precursor for atomic layer or chemical vapour deposition, a fragment of one or the product of its earlier exchanges, and the other a co-reactant, etchant, by-product or radical that it may meet. Such reactions run where doses overlap, and are only analogues of those on a surface. The reaction was listed by rule, so the same pair may react faster in another way, and its molecules may never have been made. Each is taken as a monomer, though some, such as BH3 and many of Al's, dimerise. Formulas show which atoms are joined, and no multiple bonds.", "method": {"program": "PySCF 2.15.1, in Gaussian basis sets with density fitting. Elements beyond Kr have scalar-relativistic core potentials, and lighter ones no relativity.", "search": "The learned potential OrbMol-v2 searched each molecule's shapes, conformers and spins. It sought the path from random guesses with the bonds half made, and by drawing the free molecules together, and followed each saddle down on both sides. Isomers of one complex are taken to interconvert freely.", "structures": "The lowest few forms of each molecule and the lowest path's saddles were relaxed in ωB97X-D3(BJ), in def2-TZVP with def2-SVP on C and H. So were that path's intermediates, and the reactants' complex and the deepest one where the potential binds them by over 34 kJ/mol, in one whole spin. That functional also gave the harmonic vibrations (by finite differences), the dipoles, the Mayer bond orders and the Hirshfeld charges, whose free atoms are spherical, spin-restricted Hartree–Fock ones.", "energies": "Single points on those structures in def2-TZVPD, with no counterpoise correction. ωB97M-V is the main method, and each molecule has the spin that is lowest in it. Open shells are unrestricted, and so is a singlet saddle, pair's complex or molecule with a partly filled d shell, where ωB97X-D3(BJ) finds that lower. Those states were tested for stability only in that functional, from which the others start. The d⁰ molecules of Cr, Ru and Os were tested too, unless a doubt says otherwise, but are taken as open shells only where all four functionals prefer that by 8 kJ/mol or more, since exact exchange favours it. Other singlet molecules are restricted and untested. r²SCAN has no exact exchange, and usually puts barriers too low. Spin–orbit coupling is left out, but for the levels of free O, OH and halogen atoms, which are from separate first-order PBE0 runs in our DFT code.", "CCSD(T)": "On restricted Hartree–Fock orbitals with a frozen core, in def2-TZVPP, plus MP2's change on going to def2-QZVPP. It isn't extrapolated to a complete basis. Transition metals' outer s and p shells, and the d shells of Ga to Br and In to I, are correlated in these valence bases with no counterpoise correction, which overbinds their saddles and complexes (by up to 26 kJ/mol, or 39%, in a few tests in MP2).", "thermal_terms": "Ideal gases at 1 bar, of rigid rotors with unscaled harmonic vibrations, each in one conformer. The entropy of modes under about 100 cm⁻¹ is damped by Grimme's formula. All the methods share these terms.", "rates": "Transition-state theory from the free reactants over each saddle, with Eckart's tunnelling. That is in series with their meeting, as hard spheres 5 Å across, and with the products' parting, by detailed balance with such a meeting (or for a single product, with its falling apart at kT/h). They're forward rates, in the limit of high pressure, with any complex in a steady state. An error of 10 kJ/mol changes one eightfold at 300 °C. The shared entropies' error can be tenfold too, and isn't in the spread."}, "known_errors": ["Against measurements on small molecules, ωB97M-V missed three of our five marks. Its reaction enthalpies are off by 7 kJ/mol on average (8%) in 27 cases with no transition metal, which passed, and by 20 (24%) in 14 with one, which missed. Its 16 rates of abstraction are off threefold on average, which passed. Its 12 other rates are off twentyfold, and their changes between like cases by 106%, which missed. The worst are its only two of transition metals: Ti(NMe2)4 with NH3 is ten million times too slow, for no known reason, and Fe(CO)4 with H2, which changes spin, 20,000 times too fast. Its 20 activation energies are off by 7 kJ/mol (42%), which missed. In that order CCSD(T), which lacks that Ti case, is off by 6%, 16%, elevenfold, eightfold and 21%. Four more cases have no calculated rate. Nearly all the rates are of silanes and germanes, and none is of Mo, W, Ru, Rh or Ir, nor of an exchange between centres, a silylation, an addition to an oxo or a transfer of O.", "In 47 random cases with a rate, most of them small, a separate search from other random starts gave one over ten times higher in 1 (2%), by 300,000 times, and over ten times lower in 2.", "DFT refines only the potential's lowest saddle for a stage, unless that fails. "], "molecules": {"WBr5": {"spin": "doublet", "reacting_bonds": ["W–Br 2.39 Å, order 1.20"], "charges_e": ["W +0.39"], "dipole_D": 1.19, "symmetry_number": 2}, "AlI3": {"spin": "singlet", "reacting_bonds": ["Al–I 2.43 Å, order 1.29"], "charges_e": ["Al +0.35"], "dipole_D": 0.01, "symmetry_number": 6}, "WBr4I": {"spin": "doublet", "reacting_bonds": ["W–I 2.56 Å, order 1.30"], "charges_e": ["W +0.35"], "dipole_D": 0.08, "symmetry_number": 2}, "AlBrI2": {"spin": "singlet", "reacting_bonds": ["Al–Br 2.23 Å, order 1.26"], "charges_e": ["Al +0.38"], "dipole_D": 0.42, "symmetry_number": 2}}, "reaction_enthalpy_at_298_K_kJ_mol": {"ωB97M-V": -7.6, "PW6B95-D3(BJ)": -10.3, "PBE0-D3(BJ)": -8.2, "r²SCAN-D4": -8.6, "CCSD(T)": -11.9, "range": "4.3 kJ/mol, 46% of their mean size", "signs": "agree"}, "of_which_zero_point_kJ_mol": -0.3, "reaction_entropy_at_298_K_J_mol_K": 10.7, "ωB97M-V_reaction_free_energy_at_1_bar_kJ_mol": {"100 °C": -11.4, "200 °C": -12.3, "300 °C": -13.1, "400 °C": -13.9}, "paths": [{"whole_spin": "doublet", "tries": 64, "path": "The lowest found. A lower one may exist.", "stages": [{"no_barrier": "On the potential the free reactants can fall together into an intermediate with both the old and the new bonds with no barrier. ωB97X-D3(BJ) single points at 22 places on that approach, from +3 to -153 kJ/mol over those molecules in their lowest spins, show none over 4 kJ/mol, though one between two of them wouldn't show, and that functional and basis tend to bind more than ωB97M-V does."}, {"no_barrier": "On the potential the free products can fall together into an intermediate with both the old and the new bonds with no barrier. ωB97X-D3(BJ) single points at 22 places on that approach, from +4 to -136 kJ/mol over those molecules in their lowest spins, show none over 4 kJ/mol, though one between two of them wouldn't show, and that functional and basis tend to bind more than ωB97M-V does."}], "lowest_complexes_found": [{"what": "the products' complex", "enthalpy_over_the_free_reactants_at_298_K_kJ_mol": {"ωB97M-V": -101.9, "PW6B95-D3(BJ)": -117.4, "PBE0-D3(BJ)": -109.7, "r²SCAN-D4": -92.1, "range": "25.3 kJ/mol, 24% of their mean size", "signs": "agree"}, "entropy_at_298_K_J_mol_K": -192.9, "parting": ["W–Br 2.69 Å, order 0.54", "Al–I 5.58 Å, order 0.00"], "forming": ["W–I 2.56 Å, order 1.36", "Al–Br 2.38 Å, order 0.75"], "other_bonds_between_the_two": ["Br–Al 2.39 Å, order 0.73"], "charge_on_the_first_reactants_atoms_e": 0.1, "spin_on_them": 0.89}, {"what": "an intermediate with both the old and the new bonds", "enthalpy_over_the_free_reactants_at_298_K_kJ_mol": {"ωB97M-V": -94.7, "PW6B95-D3(BJ)": -109.2, "PBE0-D3(BJ)": -102.8, "r²SCAN-D4": -81.4, "range": "27.8 kJ/mol, 29% of their mean size", "signs": "agree"}, "entropy_at_298_K_J_mol_K": -188.6, "parting": ["W–Br 2.67 Å, order 0.56", "Al–I 2.58 Å, order 0.73"], "forming": ["W–I 2.82 Å, order 0.69", "Al–Br 2.39 Å, order 0.75"], "charge_on_the_first_reactants_atoms_e": 0.08, "spin_on_them": 0.97}]}], "rates": {"no_saddle": "The methods enter only by the reaction's free energy, so their agreement says nothing of the rate's error.", "°C": [100, 200, 300, 400], "log10_rate_constant_cm3_per_molecule_and_s": {"ωB97M-V": [-9.9, -9.8, -9.8, -9.8], "PW6B95-D3(BJ)": [-9.9, -9.8, -9.8, -9.7], "PBE0-D3(BJ)": [-9.9, -9.8, -9.8, -9.7], "r²SCAN-D4": [-9.9, -9.8, -9.8, -9.7], "CCSD(T)": [-9.8, -9.8, -9.8, -9.7], "range": [0.1, 0.0, 0.0, 0.1]}, "ωB97M-V_log10_chance_per_collision": [0.0, 0.0, 0.0, 0.0], "ωB97M-V_limited_at_300_°C_by": "the reactants' meeting, so this is only a ceiling, and the need to line up can make the real rate far lower"}, "doubts": ["An open 5d shell has strong spin–orbit coupling, which is left out, and can move these energies by tens of kJ/mol."], "run_times": ["search over shapes, conformers and spins, with the learned potential OrbMol-v2, 4 runs (4 to 6 atoms): 13 to 26 s each on 4 vCPUs (AMD EPYC).", "ωB97X-D3(BJ) relaxations and vibrations, and single points in four functionals, in PySCF, 2 runs (6 atoms): 6,955 to 7,452 s each on 16 vCPUs (AMD EPYC).", "ωB97X-D3(BJ) relaxations and vibrations, and single points in four functionals, in PySCF, 2 runs (4 atoms): 116 to 127 s each on 8 vCPUs (AMD EPYC).", "search for a reaction's path, with the learned potential OrbMol-v2 (10 atoms): 132 s on 16 vCPUs (Intel Xeon).", "ωB97X-D3(BJ) single points along a path, in PySCF, 2 runs (10 atoms): 10,838 to 12,423 s each on 32 vCPUs (AMD EPYC).", "ωB97X-D3(BJ) relaxation of a complex, its vibrations, and single points in four functionals, in PySCF, 3 runs (10 atoms): 6,663 to 16,874 s each on 32 vCPUs (AMD EPYC, Intel Xeon).", "CCSD(T) in a triple-zeta basis, and MP2 in that and a quadruple-zeta one, in PySCF, 2 runs (6 atoms): 10,660 to 14,726 s each on 32 vCPUs (AMD EPYC, Intel Xeon).", "CCSD(T) in a triple-zeta basis, and MP2 in that and a quadruple-zeta one, in PySCF, 2 runs (4 atoms): 284 to 289 s each on 8 vCPUs (AMD EPYC)."]}